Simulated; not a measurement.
{"series": "Wet etching by HF with H₃PO₄, with 3 further water molecules: Si(OH)₂R–NHSiH₃", "what_changes": "the group R on the centre", "about": "These values are gathered from the members' own records, and the series may have further members that aren't given here. A pair of members is compared in the methods that have both. The methods disagree on it if two put it in opposite orders, each by more than any stated margin, and it's otherwise too close to tell if one is within that margin. Signs are counted likewise. A percentage is null where the mean size is within the margin. Agreement between methods doesn't show that they're right.", "quantities": [{"quantity": "the free-energy barrier at 25 °C, in kJ/mol, as the largest rise from the separate reactants, their complex or an intermediate", "methods_and_checks": ["Each cluster is a free molecule, whose name gives the bond that breaks after a dash, or as atoms 1 and 2 of its SMILES, and one step's rate isn't a film's etch rate. The functionals' values are def2-TZVPD single points by PySCF 2.15.1, in SMD water unless another continuum is named, on B3LYP-D4's structures, which a learned potential proposed, and with B3LYP-D4's vibrations. Any CCSD(T) is Psi4 1.11's DLPNO, with MP2's correction to the basis limit and ωB97M-V's solvation. The separate reactants are the cluster alone, and the etchant with its waters, each at 1 mol/L but for water, which is pure. Every method's barrier is along the path whose top is the lowest found by ωB97M-V, though it may start from a minimum beside that path, and every method's highest free energy is on that same path, which needn't be the lowest by the other methods. These calculations missed their check against measurements. ωB97M-V's barriers are 13 kJ/mol (17%) off on average for molecules in water, and order 49 of 53 clearly different pairs rightly, but its differences are about as far off as the measured ones are large. Against films' etch rates it's 27 kJ/mol (30%) off for Si, Ge and their compounds, and 44 (54%) too low for metals' oxides. It orders only 24 of 35 clear pairs of films rightly, and wrongly makes nitride faster than silica in dilute HF, and Ge slower than Si in H₂O₂.", "The etchant's parts start together, and the cost of bringing them together from a dilute bath is left out."], "members": [{"member": "SiH(OH)₂–NHSiH₃", "note": "Associative. Its zero leaves out the coming together of HF and H₃PO₄ from a dilute bath, whose free energy is +3 kJ/mol by ωB97M-V at 1 mol/L, from three waters round each.", "ωB97M-V": 39.3, "PBE0-D3(BJ)": 38.9, "r²SCAN-D4": 30.9, "LC-ωPBE-D3(BJ)": 38.4, "ωB97M-V in C-PCM": 47.3}, {"member": "Si(CH₃)(OH)₂–NHSiH₃", "note": "Associative. Its zero leaves out the coming together of HF and H₃PO₄ from a dilute bath, whose free energy is +3 kJ/mol by ωB97M-V at 1 mol/L, from three waters round each.", "ωB97M-V": 35.2, "PBE0-D3(BJ)": 33.6, "r²SCAN-D4": 27.2, "LC-ωPBE-D3(BJ)": 34.8, "ωB97M-V in C-PCM": 34.8}, {"member": "Si(CH₂SiH₃)(OH)₂–NHSiH₃", "note": "Associative. Its zero leaves out the coming together of HF and H₃PO₄ from a dilute bath, whose free energy is +3 kJ/mol by ωB97M-V at 1 mol/L, from three waters round each.", "ωB97M-V": 44.0, "PBE0-D3(BJ)": 45.2, "r²SCAN-D4": 38.8, "LC-ωPBE-D3(BJ)": 46.5, "ωB97M-V in C-PCM": 52.9}, {"member": "SiCl(OH)₂–NHSiH₃", "note": "Associative. Its zero leaves out the coming together of HF and H₃PO₄ from a dilute bath, whose free energy is +3 kJ/mol by ωB97M-V at 1 mol/L, from three waters round each.", "ωB97M-V": 47.6, "PBE0-D3(BJ)": 50.5, "r²SCAN-D4": 46.1, "LC-ωPBE-D3(BJ)": 46.3, "ωB97M-V in C-PCM": 52.9}, {"member": "Si(OSi(OH)₃)(OH)₂–NHSiH₃", "note": "Associative. Its zero leaves out the coming together of HF and H₃PO₄ from a dilute bath, whose free energy is +3 kJ/mol by ωB97M-V at 1 mol/L, from three waters round each.", "ωB97M-V": 24.0, "PBE0-D3(BJ)": 21.0, "r²SCAN-D4": 13.1, "LC-ωPBE-D3(BJ)": 23.9, "ωB97M-V in C-PCM": 26.4}], "agreement": {"margin": 4.0, "all methods": {"on_each_member's_sign": {"agree": 5, "disagree": 0}, "on_each_pair's_order": {"agree": 8, "disagree": 0, "too_close_to_tell": 2}}, "PBE0-D3(BJ) against ωB97M-V": {"on_each_member's_sign": {"agree": 5, "disagree": 0}, "on_each_pair's_order": {"agree": 9, "disagree": 0, "too_close_to_tell": 1}, "mean_difference": -0.18, "mean_absolute_difference_as_percent_of_the_mean_size": 4.8, "mean_absolute_difference_in_changes_between_members_as_percent_of_their_mean_size": 26.1}, "r²SCAN-D4 against ωB97M-V": {"on_each_member's_sign": {"agree": 5, "disagree": 0}, "on_each_pair's_order": {"agree": 8, "disagree": 0, "too_close_to_tell": 2}, "mean_difference": -6.8, "mean_absolute_difference_as_percent_of_the_mean_size": 17.9, "mean_absolute_difference_in_changes_between_members_as_percent_of_their_mean_size": 39.3}, "LC-ωPBE-D3(BJ) against ωB97M-V": {"on_each_member's_sign": {"agree": 5, "disagree": 0}, "on_each_pair's_order": {"agree": 8, "disagree": 0, "too_close_to_tell": 2}, "mean_difference": -0.04, "mean_absolute_difference_as_percent_of_the_mean_size": 2.7, "mean_absolute_difference_in_changes_between_members_as_percent_of_their_mean_size": 15.0}, "ωB97M-V in C-PCM against ωB97M-V": {"on_each_member's_sign": {"agree": 5, "disagree": 0}, "on_each_pair's_order": {"agree": 9, "disagree": 0, "too_close_to_tell": 1}, "mean_difference": 4.84, "mean_absolute_difference_as_percent_of_the_mean_size": 13.2, "mean_absolute_difference_in_changes_between_members_as_percent_of_their_mean_size": 43.2}}}, {"quantity": "the path's highest free energy above the separate reactants at 25 °C, in kJ/mol", "methods_and_checks": ["Each cluster is a free molecule, whose name gives the bond that breaks after a dash, or as atoms 1 and 2 of its SMILES, and one step's rate isn't a film's etch rate. The functionals' values are def2-TZVPD single points by PySCF 2.15.1, in SMD water unless another continuum is named, on B3LYP-D4's structures, which a learned potential proposed, and with B3LYP-D4's vibrations. Any CCSD(T) is Psi4 1.11's DLPNO, with MP2's correction to the basis limit and ωB97M-V's solvation. The separate reactants are the cluster alone, and the etchant with its waters, each at 1 mol/L but for water, which is pure. Every method's barrier is along the path whose top is the lowest found by ωB97M-V, though it may start from a minimum beside that path, and every method's highest free energy is on that same path, which needn't be the lowest by the other methods. These calculations missed their check against measurements. ωB97M-V's barriers are 13 kJ/mol (17%) off on average for molecules in water, and order 49 of 53 clearly different pairs rightly, but its differences are about as far off as the measured ones are large. Against films' etch rates it's 27 kJ/mol (30%) off for Si, Ge and their compounds, and 44 (54%) too low for metals' oxides. It orders only 24 of 35 clear pairs of films rightly, and wrongly makes nitride faster than silica in dilute HF, and Ge slower than Si in H₂O₂.", "The etchant's parts start together, and the cost of bringing them together from a dilute bath is left out."], "members": [{"member": "SiH(OH)₂–NHSiH₃", "ωB97M-V": 39.3, "PBE0-D3(BJ)": 38.9, "r²SCAN-D4": 30.9, "LC-ωPBE-D3(BJ)": 38.4, "ωB97M-V in C-PCM": 47.3}, {"member": "Si(CH₃)(OH)₂–NHSiH₃", "ωB97M-V": 35.2, "PBE0-D3(BJ)": 33.6, "r²SCAN-D4": 27.2, "LC-ωPBE-D3(BJ)": 34.8, "ωB97M-V in C-PCM": 34.8}, {"member": "Si(CH₂SiH₃)(OH)₂–NHSiH₃", "ωB97M-V": 44.0, "PBE0-D3(BJ)": 45.2, "r²SCAN-D4": 38.8, "LC-ωPBE-D3(BJ)": 46.5, "ωB97M-V in C-PCM": 52.9}, {"member": "SiCl(OH)₂–NHSiH₃", "ωB97M-V": 47.6, "PBE0-D3(BJ)": 50.5, "r²SCAN-D4": 44.5, "LC-ωPBE-D3(BJ)": 46.3, "ωB97M-V in C-PCM": 52.9}, {"member": "Si(OSi(OH)₃)(OH)₂–NHSiH₃", "ωB97M-V": 24.0, "PBE0-D3(BJ)": 21.0, "r²SCAN-D4": 13.1, "LC-ωPBE-D3(BJ)": 23.9, "ωB97M-V in C-PCM": 26.4}], "agreement": {"margin": 4.0, "all methods": {"on_each_member's_sign": {"agree": 5, "disagree": 0}, "on_each_pair's_order": {"agree": 8, "disagree": 0, "too_close_to_tell": 2}}, "PBE0-D3(BJ) against ωB97M-V": {"on_each_member's_sign": {"agree": 5, "disagree": 0}, "on_each_pair's_order": {"agree": 9, "disagree": 0, "too_close_to_tell": 1}, "mean_difference": -0.18, "mean_absolute_difference_as_percent_of_the_mean_size": 4.8, "mean_absolute_difference_in_changes_between_members_as_percent_of_their_mean_size": 26.1}, "r²SCAN-D4 against ωB97M-V": {"on_each_member's_sign": {"agree": 5, "disagree": 0}, "on_each_pair's_order": {"agree": 8, "disagree": 0, "too_close_to_tell": 2}, "mean_difference": -7.12, "mean_absolute_difference_as_percent_of_the_mean_size": 18.7, "mean_absolute_difference_in_changes_between_members_as_percent_of_their_mean_size": 33.6}, "LC-ωPBE-D3(BJ) against ωB97M-V": {"on_each_member's_sign": {"agree": 5, "disagree": 0}, "on_each_pair's_order": {"agree": 8, "disagree": 0, "too_close_to_tell": 2}, "mean_difference": -0.04, "mean_absolute_difference_as_percent_of_the_mean_size": 2.7, "mean_absolute_difference_in_changes_between_members_as_percent_of_their_mean_size": 15.0}, "ωB97M-V in C-PCM against ωB97M-V": {"on_each_member's_sign": {"agree": 5, "disagree": 0}, "on_each_pair's_order": {"agree": 9, "disagree": 0, "too_close_to_tell": 1}, "mean_difference": 4.84, "mean_absolute_difference_as_percent_of_the_mean_size": 13.2, "mean_absolute_difference_in_changes_between_members_as_percent_of_their_mean_size": 43.2}}}]}